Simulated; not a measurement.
{"formula": "Pb4ScTa3O13", "space_group": "R3m", "property": "Bader charges", "method": {"name": "r²SCAN, with Bader's analysis of the density", "program": "our DFT code", "known_error": "In our tests on over 100 crystals, our DFT code's and VASP's mean charges of an element differed by 0.01 e in the median, and by about 0.3 e at most, in perchlorates, where our DFT code's match a calculation with all the electrons."}, "notes": ["Sites are numbered by element in the order of the structure's list, and are given only where an element's atoms differ by 0.05 e or more.", "A Bader charge is not an oxidation state: in a salt it's usually smaller, and in an alloy it also counts how the atoms share the space.", "Our own script averages the atoms' charges, and gives any maximum of the density on a bond between two like atoms of a non-metal or metalloid to those atoms.", "The values leave out spin–orbit coupling.", "The remaining notes are on the crystal's structure and ground state.", "The gap in r²SCAN is typically 20 to 30% too narrow, by our tests.", "With spin–orbit coupling a gap in r²SCAN is usually too narrow, so it needn't be nearer the real one than the gap without."], "structure": {"cell": {"a": 7.507, "c": 18.459}, "sites": [["Pb", "3a", 0, 0, 0], ["Pb", "9b", 0.1644, 0.8356, 0.8288], ["Sc", "3a", 0, 0, 0.5042], ["Ta", "9b", 0.1669, 0.8331, 0.3364], ["O", "3a", 0, 0, 0.8779], ["O", "9b", 0.1286, 0.8714, 0.6921], ["O", "9b", 0.1424, 0.8576, 0.446], ["O", "9b", 0.2017, 0.7983, 0.2368], ["O", "9b", 0.2056, 0.7944, 0.9893]], "relaxed_in": "r²SCAN", "starting_structure": "a guess, made by putting other elements into another crystal's structure, and relaxing or resizing it with learned potentials"}, "values": {"mean_charges_e": {"Pb": 1.4, "Sc": 2.15, "Ta": 3.04, "O": -1.3}, "charges_of_unlike_sites_e": {"O1": -1.21, "O2": -1.31, "O3": -1.33, "O4": -1.27, "O5": -1.3}, "mean_basin_volumes_Å3": {"Pb": 22.0, "Sc": 8.5, "Ta": 9.0, "O": 13.6}}, "ground_state": {"method": "r²SCAN", "program": "our DFT code", "energy_above_hull_meV_per_atom": 0, "magnetic_order": "none"}, "run_times": {"this_property": ["Our DFT code, r²SCAN single point with Bader charges (21 atoms, 5×5×5 k-mesh): 21 s on 4 vCPUs (AMD EPYC)."]}}